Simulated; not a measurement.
{"formula": "Ti3V2Ga6", "space_group": "Pmmn", "property": "magnetic ground state among collinear orders", "method": {"name": "r²SCAN", "program": "dft", "known_error": "On metals of V to Ni other than oxides and halides in our tests, it told rightly whether a magnet has a net moment or is an antiferromagnet in 82 of 96, made strong magnets' net moments 14% too large on average, and gave moments to 13 of 22 that have no magnetic order. Its competing phases and elements may have used any of our builds. Put on one zero, their energies agreed within 0.13 meV per atom in nine of ten, but about one magnetic run in fifty ended in another state."}, "notes": ["The moments are spins alone, and a site's is that within a sphere whose radius is about 0.4 of its atom's shortest bond.", "Plain r²SCAN's moments in the antiferromagnetic metals that we tested were about right where the measured ones are large, but 1 to 2 μB too high where those are about 2 μB or less. Plain r²SCAN also gives moments, small or large, to many metals that have no magnetic order."], "caution": "Some of these results are doubtful; see the notes after them.", "structure": {"origin_choice": 2, "cell": {"a": 5.253, "b": 8.602, "c": 7.526}, "sites": [["Ti", "2a", 0.25, 0.25, 0.2084], ["Ti", "4e", 0.25, 0.5238, 0.653], ["V", "4c", 0, 0, 0], ["Ga", "2a", 0.25, 0.25, 0.8591], ["Ga", "2b", 0.25, 0.75, 0.9173], ["Ga", "4e", 0.25, 0.5503, 0.2863], ["Ga", "4f", 0.008, 0.25, 0.5245]], "relaxed_in": "r²SCAN", "starting_structure": "a guess, made by putting other elements into another crystal's structure, and relaxing or resizing it with learned potentials"}, "values": {"magnetic_order": "antiferromagnetic", "kind_of_order_is_decided_in_this_method": true, "net_moment_μB_per_formula_unit": 0.0, "site_moments_μB": {"V": [1.29, -1.29]}, "list_of_orders": [{"order": "the ground state's order (spins opposed in all of the V–V pairs at 2.61 Å, none at 4.29 Å and none at 7.49 Å)", "energy_meV_per_magnetic_atom": -26}, {"order": "spins opposed in all of the V–V pairs at 2.61 Å, none at 4.29 Å and all at 7.49 Å (1.0 μB on V)", "energy_meV_per_magnetic_atom": -17.9}, {"order": "spins opposed in all of the V–V pairs at 2.61 Å, half at 4.29 Å and none at 7.49 Å (1.0 μB on V)", "energy_meV_per_magnetic_atom": -16.0}, {"order": "spins opposed in all of the V–V pairs at 2.61 Å, half at 4.29 Å and all at 7.49 Å (0.9 μB on V)", "energy_meV_per_magnetic_atom": -10.3}, {"order": "no moments", "energy_meV_per_magnetic_atom": 0}]}, "ground_state": {"method": "r²SCAN", "program": "dft", "energy_above_hull_meV_per_atom": 3}, "notes_on_the_results": {"notes": ["By their coarse meshes of k-points, the list's energies can be several meV off.", "Spins are opposed in all of the V–V pairs at 2.63 Å. The spins form alternating (100) layers, 2.6 Å apart. Only some starts reach its moments, and DFT often gives such a metal moments that the real one lacks, so this one's may not be real.", "This is the lowest state found from 24 collinear starts. The list's distances and energies, per V, are from rougher runs with fewer k-points, on the structure relaxed from parallel spins. With the two compared states relaxed and with the full k-points, this state lies 35 meV per V below the state without moments. The list leaves out further states, from −7.9 up."]}}